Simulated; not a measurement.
{"formula": "AgTi4S8", "space_group": "C2/m", "property": "plasma frequency and Fermi velocity", "method": {"name": "r²SCAN", "program": "The DFT code and BoltzTraP2 26.3.1", "known_error": "In our tests on 28 metals, its plasma frequencies missed the measured ones by 13% in the median and were mostly too high, most of all in the magnets Fe and FeSn, at 1.7 and 2.6 times the measured."}, "notes": ["BoltzTraP2 interpolated the bands from 639 irreducible k-points. The sums over the Fermi surface are at 300 K, without spin–orbit coupling. The plasma frequency is Drude's, unscreened. All electrons are taken to have one mean free path λ, which isn't calculated. Correlations that make electrons heavier are left out."], "caution": "The crystal's structure or ground state is in some doubt; see the notes after the results.", "structure": {"cell": {"a": 11.887, "b": 6.87, "c": 8.649, "beta": 132.7}, "sites": [["Ag", "2a", 0, 0, 0], ["Ti", "4h", 0, 0.2554, 0.5], ["Ti", "4i", 0.2541, 0, 0.5052], ["S", "4i", 0.026, 0, 0.7187], ["S", "4i", 0.4718, 0, 0.2747], ["S", "8j", 0.2237, 0.2516, 0.2765]], "relaxed_in": "r²SCAN", "starting_structure": "a guess, made by putting other elements into another crystal's structure, and relaxing or resizing it with learned potentials"}, "values": {"plasma_frequency_eV": 2.15, "rms_fermi_velocity_1e5_m_per_s": 2.79, "resistivity_times_mean_free_path_1e-16_ohm_m2": 31.7, "lowest_plasma_frequency_eV": 1.19, "highest_plasma_frequency_eV": 2.51, "resistivity_times_mean_free_path_along_best_axis_1e-16_ohm_m2": 23.8, "resistivity_times_mean_free_path_along_worst_axis_1e-16_ohm_m2": 85.1}, "ground_state": {"method": "r²SCAN", "program": "dft", "energy_above_hull_meV_per_atom": 0, "magnetic_order": "none"}, "notes_on_the_results": {"notes": ["The plasma frequency is 2.51 eV along b, 2.48 at 2° from a and 1.19 at 2° from the normal to the ab plane, with a root mean square of 2.15. On their own k-mesh, these sums have 0.45 states per eV and atom at the Fermi level.", "The resistivity times λ is 23.8 × 10⁻¹⁶ Ω m² along b, 24.4 at 3° from a and 85.1 at 3° from the normal to the ab plane, with a harmonic mean of 31.7.", "The remaining notes are on the crystal's structure and ground state.", "Learned potentials relaxed some other structures of this formula and put them higher, and DFT didn't calculate them, so one may still be lower."]}, "run_times": {"this_property": ["r²SCAN single point with band energies, 5 runs (13 atoms, 180 k-points): from 10 s (bands at 88 k-points) to 22 s (bands at 320 k-points) on 16 vCPUs (AMD EPYC), summing to 94 s.", "BoltzTraP2, band interpolation and Boltzmann transport, 3 runs (13 atoms, 5 bands): from 3 s (88 irreducible k-points) to 4 s (639 irreducible k-points) on 4 vCPUs (AMD EPYC), summing to 10 s.", "Together these used 26 vCPU-minutes."]}}